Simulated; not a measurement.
{"material": "P2₁3 PtAl(111) on P-3m1 SrMg₂Sb₂(0001)", "family": "metals on semiconductors and insulators", "design": {"substrate": "SrMg2Sb2", "film": "PtAl", "fit": 1}, "method": "One abrupt interface between two stoichiometric slabs in vacuum, at 0 K, with the film strained to the substrate. Indices are on the axes of each space group's standard setting. Each crystal was relaxed beforehand in r²SCAN+rVV10 in VASP. The learned potential PET-MAD ranked its faces and endings, and with D3 chose the arrangement, and but for magnetic metals and some other magnets set the film's thinning and inner displacements and each slab's far face, which DFT holds as they are. r²SCAN+rVV10 in our DFT code (PAW, 480 eV, dipole correction) relaxed up to 6 Å on each side of the interface, and the same atoms of each slab alone, for up to three pairs of endings. The values are those of the pair with the highest work of separation less the cost of its two cuts, which is the potential's less what the bare slabs gain in DFT. Band edges are those of the unstrained bulk crystals in HSE06, plus any spin–orbit shift from r²SCAN in VASP, lined up by the atoms' potentials in each slab's middle, and followed to the interface along any field there.", "check_against_measurements": {"summary": "The barriers were compared with published measurements on 249 pairs, whatever face was measured and with a pair's two barriers related by its measured gap, and were 0.45 eV off for electrons and 0.53 for holes (root mean square), with the largest misses on wide gaps. Their differences between two substrates under one metal beat predicting none, though for electrons only narrowly without the gaps of over 5 eV, but those between two metals on one substrate didn't: they were 0.44 eV off against 0.38, though 70% of those measured at 0.2 eV or more had the right sign. The works were compared with those of 62 pairs, mostly from liquid drops on ceramics or glass and then raised by 28% (the median by which the solid metals' calculated surface energies exceed their liquids' measured surface tensions), and were 0.76 J/m² too high on average, most of all on nitrides, SiC and diamond, and their differences were worse than predicting none (1.04 against 0.54 J/m²). The dipole is unchecked. Where two metals' barriers were calculated to differ by 0.65 eV or more, the measured difference was typically a third of that, so a ranking of metals is the calculation's, and may not hold in real contacts. The 25 electron barriers that were calculated at 0.6 eV or less, with 1.5 eV or more for holes, were 0.5 eV too low on average. About a fifth of the library was added after this comparison: most of its magnets, ordered alloys and semimetals, every crystal of over 24 atoms, and those with Pr, Nd or a noble gas. Eleven electron barriers with those metals, seven of them Cr's, were then 0.77 eV off, or 0.43 without Cr on BN, which was 2.2 eV too low. Three more were stopped unfinished.", "properties": {"electron barrier": {"bar": "missed, with an error in a change of substrate of 0.63 eV, against a bar of 0.40 and 1.31 for predicting no change", "least_change_taken_as_resolved": "0.65 eV"}, "hole barrier": {"bar": "missed, with an error in a change of substrate of 0.80 eV, against a bar of 0.40 and 1.71 for predicting no change", "least_change_taken_as_resolved": "0.8 eV"}}, "failed": {"a barrier's change between two metals on one substrate": "an error of 0.44 eV, against a bar of 0.40 and 0.38 for predicting no change", "work of separation": "an error in a change of 1.04 J/m², against a bar of 0.45 and 0.54 for predicting no change"}}, "known_limit": "Against measurements of liquid metals on crystals with a gap, this method's works of separation did worse than predicting no change. They are those of ideal, clean faces, and can be many times the measured ones, above all on diamond, SiC and nitrides.", "warnings": ["Nothing tests how far the two crystals would react in time, or whether this interface could be grown. Other faces, endings or oxygen contents can give very different values."], "caution": "Some of these results are doubtful; see the notes after them.", "substrate": {"formula": "SrMg2Sb2", "space_group": "P-3m1", "lattice_lengths_A": [4.714, 4.714, 7.824], "face": "(0001)", "cells_in_the_ending": 1, "outer_planes_before_relaxing": "Mg, Sb at 0.9 Å, Sr at 2.9 Å", "on_the_relaxed_bare_face": "each element's outermost atom lies at a depth of 0.0 Å for Mg, 0.6 Å for Sb and 2.7 Å for Sr", "hse06_gap_eV": 1.29, "r2scan_rvv10_gap_without_spin_orbit_coupling_eV": 1.3, "spin_orbit_coupling_included": true, "bare_ionisation_energy_eV": 4.08, "bare_electron_affinity_eV": 2.78}, "film": {"formula": "PtAl", "space_group": "P2_13", "lattice_lengths_A": [4.869, 4.869, 4.869], "face": "(111)", "cells_in_the_ending": 1, "outer_planes_before_relaxing": "Pt₃, Al₃ at 0.9 Å, PtAl at 1.8 Å, Pt₃ at 2.8 Å", "on_the_relaxed_bare_face": "each element's outermost atom lies at a depth of 0.0 Å for Pt and 0.5 Å for Al", "note": "The lattice lengths are the unstrained crystal's, and the bare levels the strained film's.", "bare_work_function_eV": 5.14}, "fit": "3 cells of PtAl(111) on 7 of SrMg₂Sb₂(0001), with [1-21] along [5-4-10], in 134.7 Å² and 225 atoms; the film is strained by +4.6% and +4.6% in the plane and −3.9% along its normal", "values": {"electron_barrier_eV": 0.55, "hole_barrier_eV": 0.74, "work_of_separation_J_per_m2": 1.88, "shortest_distance_across_A": 2.68, "interface_dipole_eV": 1.81}, "standard_errors": {"work_of_separation_J_per_m2": 0.05, "electron_barrier_eV": 0.14, "hole_barrier_eV": 0.14, "interface_dipole_eV": 0.05, "shortest_distance_across_A": 0.01}, "definitions": {"electron_barrier_eV": "The substrate's conduction edge less the Fermi level.", "hole_barrier_eV": "The Fermi level less the substrate's valence edge.", "work_of_separation_J_per_m2": "The energy to part the interface into two relaxed slabs, with the film still strained.", "shortest_distance_across_A": "The shortest distance between an atom of the substrate and one of the film.", "interface_dipole_eV": "How far joining raises the film's levels against the substrate's, from where a common vacuum level puts them.", "standard_errors": "Rough allowances for tied endings, a field in a slab, charge in r²SCAN's bands or a semimetal's gap on the k-mesh. They aren't statistical, and leave out the method's own error."}, "search": ["the learned potential PET-MAD, with D3's dispersion, relaxed 96 placings of 3 pairs of endings, and has a work of separation of 2.08 J/m² for this one", "SrMg₂Sb₂ ends, before relaxing and in one cell of its face, in Mg, Sb at 0.9 Å, Sr at 2.9 Å", "PtAl ends, before relaxing and in one cell of its face, in Pt₃, Al₃ at 0.9 Å, PtAl at 1.8 Å, Pt₃ at 2.8 Å", "PtAl is chiral, and the search may have laid it in either hand"], "other_endings": ["in the same DFT with PtAl ending in Al, Pt₃ at 0.9 Å, Al₃ at 1.8 Å, PtAl at 2.7 Å, which ranks 0.06 J/m² behind: electron barrier 0.27 eV, hole barrier 1.02 eV, dipole +1.70 eV and work of separation 1.79 J/m², with a bare work function of 4.76 eV for PtAl and Al–Mg nearest across (its joined cell's furthest atom, of Mg, moved 1.84 Å; less sure, for a rearranged joined cell)", "in the same DFT with PtAl ending in PtAl, Pt₃ at 1.1 Å, Al₃ at 1.9 Å, PtAl at 2.9 Å, which ranks 0.09 J/m² behind: electron barrier 0.89 eV, hole barrier 0.40 eV, dipole +0.98 eV and work of separation 1.84 J/m², with a bare work function of 4.66 eV for PtAl and Pt–Mg nearest across (its joined cell's furthest atom, of Mg, moved 0.90 Å)", "another pair of endings ties with the first, in this ranking or in the potential's alone, so its values could have come first"], "bonding": "shortest distance across 2.68 Å (Pt–Mg, the film's atom first); contacts within 1.17 times their covalent radii and 0.7 Å of both atoms' shortest: Pt–Mg 15.6 per nm² at 2.68–3.06 Å, Pt–Sb 6.7 per nm² at 2.69–2.82 Å, Al–Mg 4.5 per nm² at 2.77–2.91 Å", "structure": {"cell_A": [[-2.357, 12.246, 0.0], [-9.427, -8.164, 0.0], [0.0, 0.0, 50.4]], "symbols": "Mg Sb Sr Sb Mg Mg Sb Sr Sb Mg Mg Sb Sr Sb Mg Mg Sb Sr Sb Mg Mg Sb Sr Sb Mg Mg Sb Sr Sb Mg Mg Sb Sr Sb Mg Mg Sb Sr Sb Mg Mg Sb Sr Sb Mg Mg Sb Sr Sb Mg Mg Sb Sr Sb Mg Mg Sb Sr Sb Mg Mg Sb Sr Sb Mg Mg Sb Sr Sb Mg Mg Sb Sr Sb Mg Mg Sb Sr Sb Mg Mg Sb Sr Sb Mg Mg Sb Sr Sb Mg Mg Sb Sr Sb Mg Mg Sb Sr Sb Mg Mg Sb Sr Sb Mg Al Pt Al Al Al Pt Pt Pt Al Pt Al Al Al Pt Pt Pt Al Pt Al Al Al Pt Pt Pt Al Pt Al Al Al Pt Pt Pt Al Pt Al Al Al Pt Pt Pt Al Pt Al Al Al Pt Pt Pt Al Pt Al Al Al Pt Pt Pt Al Pt Al Al Al Pt Pt Pt Al Pt Al Al Al Pt Pt Pt Al Pt Al Al Al Pt Pt Pt Al Pt Al Al Al Pt Pt Pt Al Pt Al Al Al Pt Pt Pt Al Pt Al Al Al Pt Pt Pt Al Pt Al Al Al Pt Pt Pt Al Pt Al Al Al Pt Pt Pt", "substrate_atoms": 105, "positions_from_the_learned_potential_A": [[-4.72, -2.72, 7.69], [-7.07, -1.36, 8.25], [-7.07, -4.08, 10.36], [-4.71, -2.72, 12.35], [-7.07, -1.36, 13.24], [-4.71, -2.72, 15.25], [-7.07, -1.36, 16.14], [-7.07, -4.08, 18.16], [-4.71, -2.72, 20.17], [-7.07, -1.36, 21.07], [-4.71, -2.72, 23.07], [-7.07, -1.36, 23.97], [-7.12, -4.15, 26.06], [-4.72, -2.51, 27.69], [-6.71, -0.93, 28.81], [-7.07, 1.36, 7.69], [-9.43, 2.72, 8.25], [-9.42, 0.0, 10.36], [-7.07, 1.36, 12.35], [-9.43, 2.72, 13.24], [-7.07, 1.36, 15.25], [-9.43, 2.72, 16.14], [-9.43, -0.0, 18.16], [-7.07, 1.36, 20.17], [-9.43, 2.72, 21.07], [-7.07, 1.36, 23.07], [-9.43, 2.72, 23.97], [-9.35, -0.01, 26.07], [-7.12, 1.73, 28.14], [-9.81, 1.44, 29.34], [-2.36, 1.36, 7.69], [-4.72, 2.72, 8.25], [-4.71, 0.0, 10.36], [-2.36, 1.36, 12.35], [-4.71, 2.72, 13.24], [-2.36, 1.36, 15.25], [-4.71, 2.72, 16.14], [-4.71, -0.0, 18.16], [-2.36, 1.36, 20.17], [-4.71, 2.72, 21.07], [-2.36, 1.36, 23.07], [-4.71, 2.72, 23.97], [-4.75, 0.15, 25.92], [-2.18, 1.27, 27.69], [-3.41, 3.04, 29.34], [-4.72, 5.45, 7.69], [-7.07, 6.81, 8.25], [-7.07, 4.08, 10.36], [-4.71, 5.44, 12.35], [-7.07, 6.8, 13.24], [-4.71, 5.44, 15.25], [-7.07, 6.8, 16.14], [-7.07, 4.08, 18.16], [-4.71, 5.44, 20.17], [-7.07, 6.8, 21.07], [-4.71, 5.44, 23.07], [-7.07, 6.8, 23.97], [-7.07, 4.08, 25.86], [-5.02, 5.22, 28.14], [-5.64, -4.47, 29.34], [-9.43, 5.45, 7.69], [-9.43, -5.44, 8.25], [-9.42, -8.16, 10.36], [-9.43, 5.44, 12.35], [-9.43, -5.44, 13.24], [-9.43, 5.44, 15.25], [-9.43, -5.44, 16.14], [0.0, 0.0, 18.16], [-9.43, 5.44, 20.17], [-9.43, -5.44, 21.07], [-9.43, 5.44, 23.07], [-9.43, -5.44, 23.97], [-11.64, 4.03, 25.92], [-9.09, 5.29, 28.13], [-9.23, -5.98, 28.82], [-9.43, -2.72, 7.69], [-2.36, 6.81, 8.25], [-2.35, 4.08, 10.36], [-9.43, -2.72, 12.35], [-2.36, 6.8, 13.24], [-9.43, -2.72, 15.25], [-2.36, 6.8, 16.14], [-2.36, 4.08, 18.16], [-9.43, -2.72, 20.17], [-2.36, 6.8, 21.07], [-9.43, -2.72, 23.07], [-2.36, 6.8, 23.97], [-2.4, 4.15, 26.06], [-9.43, -2.72, 28.42], [-2.92, 6.91, 28.82], [-2.36, 9.53, 7.69], [-2.36, -1.36, 8.25], [-4.71, 8.17, 10.36], [-2.36, 9.52, 12.35], [-2.36, -1.36, 13.24], [-2.36, 9.52, 15.25], [-2.36, -1.36, 16.14], [-4.71, 8.16, 18.16], [-2.36, 9.52, 20.17], [-2.36, -1.36, 21.07], [-2.36, 9.52, 23.07], [-2.36, -1.36, 23.97], [-4.83, 8.06, 25.92], [-2.54, 9.42, 27.69], [-2.36, -1.36, 28.71], [-8.66, -6.8, 42.71], [-2.37, -1.36, 42.54], [-3.54, 0.75, 41.94], [-2.31, 10.85, 41.93], [-5.96, 8.82, 41.93], [-8.11, -4.95, 41.25], [-9.68, 4.05, 41.25], [-1.1, 0.91, 41.25], [-2.36, -1.36, 40.15], [-3.15, 2.73, 40.22], [-11.38, 3.65, 39.28], [-0.59, 2.58, 39.28], [-9.27, 6.02, 39.28], [-2.01, 0.5, 38.48], [-3.29, 9.65, 38.48], [-4.15, -1.98, 38.48], [-3.15, 2.72, 37.58], [-8.65, -6.8, 37.47], [-5.1, 9.08, 36.63], [-3.74, -0.12, 36.63], [-2.97, 11.47, 36.63], [-9.85, 3.21, 35.78], [-1.73, 1.48, 35.78], [-7.29, -4.68, 35.78], [-8.67, -6.82, 34.89], [-2.36, -1.36, 34.76], [-3.52, 0.91, 33.9], [-2.17, 10.75, 33.9], [-6.11, 8.75, 33.9], [-8.32, -4.96, 33.14], [-9.61, 4.2, 33.1], [-1.04, 0.72, 33.07], [-2.36, -1.36, 32.05], [-5.51, -4.17, 32.02], [-11.36, 3.57, 31.12], [-0.75, 2.71, 31.41], [-9.33, 6.08, 31.28], [-1.74, 0.65, 30.39], [-3.3, 9.35, 30.39], [-4.41, -1.83, 30.39], [-3.94, 6.81, 42.71], [-7.08, 4.09, 42.54], [-8.26, 6.19, 41.94], [-4.67, 4.05, 41.93], [-8.32, 2.01, 41.93], [-3.39, 8.66, 41.25], [-2.61, 5.41, 41.25], [-5.82, 6.35, 41.25], [-7.08, 4.09, 40.15], [-5.51, -4.08, 40.22], [-4.31, 5.01, 39.28], [-5.31, 8.03, 39.28], [-2.19, 7.38, 39.28], [-6.72, 5.95, 38.48], [-5.64, 2.85, 38.48], [-8.87, 3.46, 38.48], [-5.51, -4.08, 37.58], [-3.94, 6.81, 37.47], [-7.45, 2.27, 36.63], [-8.46, 5.32, 36.63], [-5.32, 4.66, 36.63], [-2.78, 4.57, 35.78], [-6.45, 6.92, 35.78], [-2.58, 8.92, 35.78], [-3.94, 6.83, 34.89], [-7.08, 4.09, 34.76], [-8.23, 6.34, 33.94], [-4.54, 3.95, 33.94], [-8.46, 1.96, 33.94], [-3.58, 8.7, 33.08], [-2.5, 5.6, 33.14], [-5.71, 6.22, 33.09], [-7.08, 4.08, 32.17], [-10.14, 1.4, 32.02], [-4.22, 5.04, 31.28], [-5.38, 8.05, 31.12], [-2.01, 7.46, 31.4], [-6.38, 5.81, 30.37], [-5.93, 2.61, 30.37], [-8.92, 3.82, 30.37], [-6.3, 0.01, 42.71], [-9.44, -2.72, 42.54], [-10.61, -0.61, 41.94], [-7.03, -2.75, 41.93], [-1.25, 3.37, 41.93], [-5.75, 1.86, 41.25], [-4.97, -1.39, 41.25], [-8.18, -0.45, 41.25], [-9.43, -2.72, 40.15], [-10.22, 1.37, 40.22], [-6.66, -1.79, 39.28], [-7.67, 1.22, 39.28], [-4.55, 0.58, 39.28], [-9.08, -0.86, 38.48], [-8.0, -3.96, 38.48], [-1.8, 4.82, 38.48], [-10.22, 1.36, 37.58], [-6.29, 0.0, 37.47], [-9.81, -4.53, 36.63], [-1.39, 6.68, 36.63], [-7.68, -2.14, 36.63], [-5.14, -2.23, 35.78], [-8.8, 0.12, 35.78], [-4.93, 2.12, 35.78], [-6.27, -0.01, 34.89], [-9.44, -2.72, 34.83], [-10.57, -0.38, 33.98], [-6.84, -2.9, 33.98], [-1.46, 3.29, 33.98], [-5.91, 1.83, 33.1], [-4.83, -1.25, 33.08], [-8.05, -0.63, 33.14], [-9.43, -2.72, 32.31], [-3.22, 2.78, 32.02], [-6.68, -1.99, 31.4], [-7.68, 1.14, 31.27], [-4.49, 0.63, 31.12], [-8.82, -1.02, 30.46], [-8.26, -4.1, 30.46], [-1.78, 5.12, 30.46]], "relaxed_positions_A": [[-4.72, -2.72, 7.69], [-7.07, -1.36, 8.25], [-7.07, -4.08, 10.36], [-4.71, -2.72, 12.35], [-7.07, -1.36, 13.24], [-4.71, -2.72, 15.25], [-7.07, -1.36, 16.14], [-7.07, -4.08, 18.16], [-4.71, -2.72, 20.17], [-7.07, -1.36, 21.07], [-4.71, -2.72, 23.07], [-7.07, -1.36, 23.97], [-7.12, -4.14, 26.06], [-4.74, -2.48, 27.69], [-6.7, -0.9, 28.87], [-7.07, 1.36, 7.69], [-9.43, 2.72, 8.25], [-9.42, 0.0, 10.36], [-7.07, 1.36, 12.35], [-9.43, 2.72, 13.24], [-7.07, 1.36, 15.25], [-9.43, 2.72, 16.14], [-9.43, 0.0, 18.16], [-7.07, 1.36, 20.17], [-9.43, 2.72, 21.07], [-7.07, 1.36, 23.07], [-9.43, 2.72, 23.97], [-9.36, -0.01, 26.07], [-7.16, 1.74, 28.19], [-9.86, 1.4, 29.38], [-2.36, 1.36, 7.69], [-4.72, 2.72, 8.25], [-4.71, 0.0, 10.36], [-2.36, 1.36, 12.35], [-4.71, 2.72, 13.24], [-2.36, 1.36, 15.25], [-4.71, 2.72, 16.14], [-4.71, 0.0, 18.16], [-2.36, 1.36, 20.17], [-4.71, 2.72, 21.07], [-2.36, 1.36, 23.07], [-4.71, 2.72, 23.97], [-4.73, 0.16, 25.92], [-2.14, 1.27, 27.69], [-3.35, 3.01, 29.39], [-4.72, 5.45, 7.69], [-7.07, 6.81, 8.25], [-7.07, 4.08, 10.36], [-4.71, 5.44, 12.35], [-7.07, 6.8, 13.24], [-4.71, 5.44, 15.25], [-7.07, 6.8, 16.14], [-7.07, 4.08, 18.16], [-4.71, 5.44, 20.17], [-7.07, 6.8, 21.07], [-4.71, 5.44, 23.07], [-7.07, 6.8, 23.97], [-7.07, 4.08, 25.88], [-5.03, 5.18, 28.21], [-5.66, -4.41, 29.37], [-9.43, 5.45, 7.69], [-9.43, -5.44, 8.25], [-9.42, -8.16, 10.36], [-9.43, 5.44, 12.35], [-9.43, -5.44, 13.24], [-9.43, 5.44, 15.25], [-9.43, -5.44, 16.14], [0.0, 0.0, 18.16], [-9.43, 5.44, 20.17], [-9.43, -5.44, 21.07], [-9.43, 5.44, 23.07], [-9.43, -5.44, 23.97], [-11.64, 4.02, 25.92], [-9.08, 5.29, 28.18], [-9.22, -6.0, 28.87], [-9.43, -2.72, 7.69], [-2.36, 6.81, 8.25], [-2.35, 4.08, 10.36], [-9.43, -2.72, 12.35], [-2.36, 6.8, 13.24], [-9.43, -2.72, 15.25], [-2.36, 6.8, 16.14], [-2.36, 4.08, 18.16], [-9.43, -2.72, 20.17], [-2.36, 6.8, 21.07], [-9.43, -2.72, 23.07], [-2.36, 6.8, 23.97], [-2.38, 4.15, 26.07], [-9.43, -2.72, 28.45], [-2.95, 6.89, 28.87], [-2.36, 9.53, 7.69], [-2.36, -1.36, 8.25], [-4.71, 8.17, 10.36], [-2.36, 9.52, 12.35], [-2.36, -1.36, 13.24], [-2.36, 9.52, 15.25], [-2.36, -1.36, 16.14], [-4.71, 8.16, 18.16], [-2.36, 9.52, 20.17], [-2.36, -1.36, 21.07], [-2.36, 9.52, 23.07], [-2.36, -1.36, 23.97], [-4.85, 8.07, 25.91], [-2.56, 9.37, 27.68], [-2.36, -1.36, 28.7], [-8.65, -6.8, 42.74], [-2.36, -1.36, 42.57], [-3.54, 0.75, 41.97], [-2.31, 10.86, 41.96], [-5.96, 8.82, 41.96], [-8.1, -4.94, 41.28], [-9.67, 4.05, 41.28], [-1.1, 0.91, 41.28], [-2.36, -1.36, 40.18], [-3.15, 2.73, 40.25], [-11.37, 3.65, 39.31], [-0.59, 2.59, 39.31], [-9.26, 6.02, 39.31], [-2.01, 0.51, 38.51], [-3.28, 9.65, 38.51], [-4.15, -1.98, 38.51], [-3.14, 2.72, 37.61], [-8.64, -6.8, 37.5], [-5.09, 9.08, 36.66], [-3.74, -0.12, 36.66], [-2.96, 11.47, 36.66], [-9.85, 3.22, 35.81], [-1.73, 1.48, 35.81], [-7.29, -4.68, 35.81], [-8.66, -6.82, 34.91], [-2.36, -1.36, 34.79], [-3.5, 0.92, 33.93], [-2.18, 10.74, 33.93], [-6.12, 8.76, 33.93], [-8.32, -4.97, 33.16], [-9.61, 4.23, 33.12], [-1.01, 0.7, 33.1], [-2.36, -1.36, 32.07], [-5.52, -4.16, 32.06], [-11.35, 3.53, 31.14], [-0.76, 2.69, 31.41], [-9.26, 6.05, 31.3], [-1.76, 0.62, 30.41], [-3.28, 9.38, 30.4], [-4.37, -1.83, 30.41], [-3.94, 6.81, 42.74], [-7.08, 4.09, 42.57], [-8.25, 6.19, 41.97], [-4.66, 4.05, 41.96], [-8.32, 2.01, 41.96], [-3.39, 8.66, 41.28], [-2.6, 5.41, 41.28], [-5.81, 6.36, 41.28], [-7.07, 4.09, 40.18], [-5.5, -4.08, 40.25], [-4.3, 5.01, 39.31], [-5.3, 8.03, 39.31], [-2.19, 7.38, 39.31], [-6.72, 5.95, 38.51], [-5.64, 2.85, 38.51], [-8.86, 3.46, 38.51], [-5.5, -4.08, 37.61], [-3.93, 6.81, 37.5], [-7.45, 2.27, 36.66], [-8.45, 5.32, 36.66], [-5.32, 4.66, 36.66], [-2.78, 4.58, 35.81], [-6.44, 6.92, 35.81], [-2.57, 8.92, 35.81], [-3.94, 6.83, 34.91], [-7.07, 4.08, 34.8], [-8.21, 6.34, 33.96], [-4.55, 3.95, 33.97], [-8.46, 1.97, 33.96], [-3.61, 8.67, 33.09], [-2.5, 5.61, 33.17], [-5.68, 6.21, 33.12], [-7.07, 4.09, 32.21], [-10.14, 1.4, 32.07], [-4.28, 4.99, 31.3], [-5.41, 8.08, 31.14], [-2.0, 7.47, 31.41], [-6.46, 5.83, 30.39], [-5.88, 2.69, 30.37], [-8.88, 3.75, 30.38], [-6.29, 0.01, 42.74], [-9.43, -2.72, 42.57], [-10.61, -0.61, 41.97], [-7.02, -2.75, 41.96], [-1.25, 3.38, 41.96], [-5.75, 1.86, 41.28], [-4.96, -1.39, 41.28], [-8.17, -0.45, 41.28], [-9.43, -2.72, 40.18], [-10.22, 1.37, 40.25], [-6.66, -1.79, 39.31], [-7.66, 1.23, 39.31], [-4.55, 0.58, 39.31], [-9.08, -0.86, 38.51], [-8.0, -3.96, 38.51], [-1.79, 4.82, 38.51], [-10.21, 1.36, 37.61], [-6.29, 0.01, 37.5], [-9.81, -4.53, 36.66], [-1.38, 6.68, 36.66], [-7.67, -2.14, 36.66], [-5.13, -2.23, 35.81], [-8.8, 0.12, 35.81], [-4.93, 2.12, 35.81], [-6.26, -0.0, 34.91], [-9.43, -2.72, 34.87], [-10.57, -0.39, 34.0], [-6.85, -2.9, 34.0], [-1.45, 3.3, 34.0], [-5.93, 1.81, 33.11], [-4.82, -1.21, 33.1], [-8.05, -0.63, 33.16], [-9.43, -2.72, 32.34], [-3.21, 2.78, 32.07], [-6.67, -1.99, 31.41], [-7.69, 1.22, 31.3], [-4.46, 0.66, 31.14], [-8.83, -1.0, 30.5], [-8.24, -4.1, 30.5], [-1.79, 5.1, 30.5]], "largest_force_eV_per_A": 0.05}, "notes_on_the_results": {"warnings": ["The joined cell has rearranged, moving an atom of Mg in SrMg₂Sb₂ by 1.5 Å, and another search could end elsewhere."]}, "run_times": ["structure search with the learned potential PET-MAD and D3 (225 atoms): 716 s on 16 vCPUs (AMD EPYC).", "r²SCAN+rVV10 potentials and edges of a bulk crystal in our DFT code (5 atoms): 6 s on 16 vCPUs (AMD EPYC).", "HSE06 band edges of a bulk crystal in our DFT code (5 atoms): 12 s on 16 vCPUs (AMD EPYC).", "r²SCAN+rVV10 relaxation of a slab in our DFT code, 7 runs (105 to 225 atoms): 88 to 1,118 s each on 16 vCPUs (AMD EPYC).", "r²SCAN+rVV10 single point of a slab in our DFT code, 3 runs (225 atoms): 577 to 640 s each on 60 vCPUs (AMD EPYC, Intel Xeon).", "r²SCAN+rVV10 single point of a slab in our DFT code, 4 runs (105 to 120 atoms): 158 to 225 s each on 16 vCPUs (AMD EPYC)."]}